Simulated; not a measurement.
{"film": "amorphous In–Ga oxide (In:Ga = 1:2)", "defect": "one added O", "series": "Added O atoms in amorphous In–Ga oxide (In:Ga = 1:2), from site to site", "method": "Plane-wave PAW DFT in our DFT code, at the one k-point (¼, ¼, ¼) and at the film's own fixed lattice. r²SCAN found the structures, with the middle of a smooth cutoff at 330 eV in the searches and then at 540 eV. HSE06, DD-PBE0 and HISS are single points at those structures, at 510 eV. DD-PBE0 has 1/ε∞ = 0.284 of exact exchange, by the film's calculated ε∞, and HISS is a double range-separated hybrid. An even number of electrons was relaxed without spin, and then tested for a lower magnetic state in r²SCAN, but in the hybrids only at a peroxide's saddles with a narrow gap. \"HSE06, relaxed\" is no single point, but has each structure converged again in HSE06. At each charge DFT relaxed starting structures about the site. Where a first round of those gave a form of the wanted sort, with an even number of electrons, a learned potential proposed more. The lowest form of that sort was taken, which needn't be the lowest in the cell. Where hops were searched, it then settled, step by step, into any lower minimum that it reaches with its charge kept, either over less than 0.2 eV or, if that minimum is no hop away, by a way no higher than its lowest hop. The film wasn't annealed about it. At −2 the added O is an oxide ion like the rest, and is taken to be the one that is left over when all O are matched to the perfect film's sites by the least movement. At 0 two O are bonded, as a peroxide. The first starts lay within about 3.5 Å of the chosen O, and were followed wherever they relaxed to. The charge −1, which has one hole within 4.2 Å of the added O, was searched from their forms. A single hole counts as trapped if two atoms have at least 0.45 of its spin in r²SCAN, by Hirshfeld's moments. r²SCAN tends to spread a hole, and to distort the film too little about it. It may find none where a hybrid would, and the hybrids' single points may bind one too weakly. That, or a missed form, would make the correlation energy U too low. So a hole was also relaxed in HSE06 directly, with the metals pushed back from one O near the defect, and the spin set there. It began from r²SCAN's lowest minimum, or from the form with no hole, and r²SCAN's starts may include its result. In \"HSE06, relaxed\", levels and comparisons between sites take the lower of the two forms, unless that hole went over 4.2 Å away. Where it's over 0.1 eV the lower, those comparisons leave out the other methods' values that involve this charge, as a film's means always do. They leave out those values in every method where HSE06's hole didn't stay at the defect, and r²SCAN's lies over 0.2 eV above one that spread or went elsewhere. A hop moves the defect by over 1.5 Å, or changes which anions are bonded to each other. It keeps its charge all the way, and in r²SCAN has a barrier back of at least 0.15 eV. Ways on which the charge leaves for a band weren't aimed at, and don't count. An oxide ion often moves by pushing on the next, so any O within 3 Å of it may make that move. But where the spare's own place moves no more than 1.5 Å, it's called a rearrangement, and isn't ranked among the ion's hops. A peroxide's paths were searched without spin, so a lower one on which its two holes part would be missed. A hop's barrier is r²SCAN's highest saddle over the start, with no zero-point energy or correction for images. Where it has several, those within 0.1 eV of that one were tested too, and some lower ones, as where its prefactor is large. So was every saddle at which a peroxide's bond is over 1.6 Å long, or shared with a third O, as the hybrids raise those. Its rate adds the waiting time over any of them that lengthens the wait by a quarter or more in some method. An untested one may still be the slowest. A rate is along that one way, and counts no time in any minimum but the start. A hop's end may fall further. A single hop may be undone, so these aren't the activation energies of diffusion. Climbing-image nudged elastic bands (NEBs) ran towards the likeliest neighbouring minima. A saddle was sought at each hump, and any that converged was relaxed down both sides, until saddles, or NEBs with no hump, joined the two ends, or a few rounds had run. The lowest hops found are given, with each sort of end in turn. Rates are from harmonic transition-state theory with quantum modes and no thermal expansion, times Skodje and Truhlar's tunnelling factor for a parabolic barrier. A prefactor is one saddle's rate divided by exp(−barrier/kT), so it includes the zero-point energy, which the barrier leaves out. Every method's rate has r²SCAN's prefactor, in which any other mode within 15 cm⁻¹ of zero counts as 15. The modes are the whole cell's, at the lower cutoff. Structures and charges are r²SCAN's. A way that was still unjoined after a few rounds of NEBs was dropped, unless those put it under every joined hop, in which case more were run. In, Ga and Zn count as bonded to O, F or N within 2.65, 2.35 and 2.5 Å, and to Cl within 0.35 more. Two anions are bonded within 2.1 Å, or 2.3 with Cl. A metal's count of O leaves out an added O₂. Its bond to O is broken or made if it passes that length by 0.15 Å on both sides.", "film's_making": "The film is modelled by 8 cubic, periodic and stoichiometric cells of 180 atoms, with no surface and no hydrogen of their own. A learned potential cooled each from a melt, at 10 K/ps from 1,900 to 700 K, at no pressure. r²SCAN relaxed the cells to zero pressure, though a cube keeps a shear stress of about 1 GPa, and aged them: it put a vacancy (neutral, and +2) or a proton at each O, or a hydride beside each metal atom, relaxed, undid that and relaxed again, and kept any form that was over 0.04 eV lower with no O–O or metal–metal bond. A wider search can still find lower ones. A sputtered or ALD film isn't made so, and its structure may differ.", "known_errors": "At 14 sites of seven such defects in two compositions, r²SCAN's search was repeated with about twice the starts and paths. Two, of F and Cl in an O's place, found lower starts and hadn't ended. Of the others' 14 lowest barriers, eight stayed within 0.05 eV, and six fell, by 3 to 23%, so a lower hop is often missed. Converged again in cells four times as large, in r²SCAN at the lower cutoff, 13 barriers moved by 0.06 eV (root mean square; 4% of their mean), and one of them by about 20%. Another, which moves 26 atoms, didn't converge there. At the same structures, 94 r²SCAN barriers, none of them O₂'s, differed in VASP by 0.05 eV (root mean square; 4% of their mean), and the oxide ion's by 9%. Against the RPA at the same structures, 131 barriers of F, Cl, N₂ and the oxide ion differed by 8% in r²SCAN, 4% in HSE06, 5% in DD-PBE0 and 14% in HISS (root mean squares, over their mean of 1.3 eV). But 31 of a peroxide were on average 5% under the RPA's in r²SCAN, and 28% over it in HSE06, 33% in DD-PBE0 and 55% in HISS. These defects' prefactors weren't tested, and nor was the harmonic approximation.", "lab_check": "We know of no measured barrier or rate that is surely this defect's, so these values are unchecked.", "cell": {"atoms": "In24 Ga48 O108", "side_Å": 13.1, "film's_density_g/cm³": 5.82}, "site": "cell 2, site 166, an O that was chosen at random, apart from its cell's others", "charges": [{"charge": "−2", "start": {"it_is": "an oxide ion", "its_anions": [{"atom": "O", "its_metals_(and_how_many_O_each_has)": "Ga at 1.85 Å (4 O), Ga at 1.90 Å (5 O), In at 2.25 Å (6 O)", "Bader_charge_e": -1.33}]}, "other_charges'_lowest_forms,_with_electrons_at_the_conduction_edge": {"0": {"away_Å": 7.1, "over_this_start,_with_that_move_but_no_barrier_eV": {"r²SCAN": 2.31, "HSE06": 2.72, "DD-PBE0": 3.63, "HISS": 3.72, "HSE06, relaxed": 2.79}}, "−1": {"away_Å": 0.0, "over_this_start,_with_that_move_but_no_barrier_eV": {"r²SCAN": 1.35, "HSE06": 1.83, "DD-PBE0": 2.32, "HISS": 2.45, "HSE06, relaxed": 1.83}}}, "search": "43 relaxations at neighbouring places, 28 NEBs and 34 saddles, some of which may be the same", "hops": [{"hop": "the spare oxide ion moves on", "the_spare's_place_moves,_whichever_O_takes_it,_by_Å": 4.78, "saddles_on_the_way": 5, "film's_change": {"furthest_move": "O by 2.62 Å", "move_over_0.5_Å": "6 O, 1 Ga and 2 In", "bonds_broken": "5 In–O and 2 Ga–O", "bonds_made": "5 In–O and 2 Ga–O"}, "saddle": {"its_unstable_mode_moves_most": "O", "moving_O's_metals": "Ga at 1.94 Å (5 O), In at 2.24 Å (7 O), Ga at 2.30 Å (5 O), In at 2.32 Å (5 O)", "atoms_within_3.5_Å_of_the_moving_O_xyz": "O 0.00 0.00 0.00; Ga -1.21 1.48 -0.34; In 0.44 -2.19 -0.01; Ga 1.39 0.79 -1.66; In -0.63 -0.24 2.22; O -1.22 1.68 1.57; O 0.11 2.10 -1.56; O 1.95 -1.29 1.32; O -1.42 -2.06 -1.11; O 2.09 -1.16 -1.38; O -0.81 -2.41 1.67; O -2.59 0.79 -1.44; In -2.68 -2.03 0.50; O -2.72 -0.59 1.97; Ga 3.29 -1.04 0.12", "imaginary_wavenumber_cm⁻¹": 122}, "end": {"it_is": "an oxide ion", "its_anions": [{"atom": "O", "its_metals_(and_how_many_O_each_has)": "Ga at 1.88 Å (5 O), In at 2.10 Å (6 O), In at 2.12 Å (6 O)", "Bader_charge_e": -1.31}]}, "end_over_the_start_eV": {"r²SCAN": 0.64, "HSE06": 0.64, "DD-PBE0": 0.63, "HISS": 0.58, "HSE06, relaxed": 0.63}, "barrier_eV": {"r²SCAN": 1.3, "HSE06": 1.31, "DD-PBE0": 1.32, "HISS": 1.37, "HSE06, relaxed": 1.31}, "barrier's_range_across_methods": {"eV": 0.07, "percent_of_their_mean": 6}, "zero-point_change_eV": -0.02, "rates": {"100 °C": {"prefactor_THz": 54.0, "log10_of_the_rate_per_second": {"r²SCAN": -3.8, "HSE06": -3.9, "DD-PBE0": -4.2, "HISS": -4.8, "HSE06, relaxed": -3.9}, "range_in_decades": 1.0}, "250 °C": {"prefactor_THz": 54.0, "log10_of_the_rate_per_second": {"r²SCAN": 1.2, "HSE06": 1.1, "DD-PBE0": 1.0, "HISS": 0.5, "HSE06, relaxed": 1.1}, "range_in_decades": 0.7}, "400 °C": {"prefactor_THz": 54.0, "log10_of_the_rate_per_second": {"r²SCAN": 4.0, "HSE06": 3.9, "DD-PBE0": 3.8, "HISS": 3.4, "HSE06, relaxed": 3.9}, "range_in_decades": 0.6}}}, {"hop": "the spare oxide ion moves on", "the_spare's_place_moves,_whichever_O_takes_it,_by_Å": 7.13, "saddles_on_the_way": 4, "film's_change": {"furthest_move": "O by 2.24 Å", "move_over_0.5_Å": "10 O, 2 In and 3 Ga", "bonds_broken": "6 In–O and 6 Ga–O", "bonds_made": "6 In–O and 5 Ga–O"}, "saddle": {"its_unstable_mode_moves_most": "Ga", "moving_O's_metals": "Ga at 1.88 Å (5 O), Ga at 1.91 Å (5 O), Ga at 2.07 Å (5 O)", "atoms_within_3.5_Å_of_the_moving_O_xyz": "O 0.00 0.00 0.00; Ga 0.23 -1.87 -0.09; Ga 1.30 0.54 1.29; Ga 0.20 1.82 -0.97; O 2.07 -1.36 0.64; O 1.73 1.97 0.12; O -0.12 0.86 -2.52; Ga -1.36 -0.51 -2.37; O -0.06 1.53 2.37; O -1.35 2.48 -0.12; O -0.75 -2.17 -1.73; O -1.20 -2.39 1.06; In 2.95 -0.40 -1.11; O 1.79 -1.21 -2.63; Ga -1.30 2.72 1.77", "imaginary_wavenumber_cm⁻¹": 83}, "end": {"it_is": "an oxide ion", "its_anions": [{"atom": "O", "its_metals_(and_how_many_O_each_has)": "Ga at 1.89 Å (5 O), In at 2.11 Å (6 O), In at 2.13 Å (5 O)", "Bader_charge_e": -1.31}]}, "end_over_the_start_eV": {"r²SCAN": 0.7, "HSE06": 0.81, "DD-PBE0": 0.85, "HISS": 0.97, "HSE06, relaxed": 0.79}, "barrier_eV": {"r²SCAN": 1.3, "HSE06": 1.5, "DD-PBE0": 1.61, "HISS": 1.96, "HSE06, relaxed": 1.5}, "barrier's_range_across_methods": {"eV": 0.66, "percent_of_their_mean": 42}, "zero-point_change_eV": -0.13, "rates": {"100 °C": {"prefactor_THz": 420.0, "log10_of_the_rate_per_second": {"r²SCAN": -3.0, "HSE06": -5.7, "DD-PBE0": -7.1, "HISS": -11.9, "HSE06, relaxed": -5.7}, "range_in_decades": 8.9}, "250 °C": {"prefactor_THz": 230.0, "log10_of_the_rate_per_second": {"r²SCAN": 1.8, "HSE06": -0.1, "DD-PBE0": -1.1, "HISS": -4.5, "HSE06, relaxed": -0.1}, "range_in_decades": 6.4}, "400 °C": {"prefactor_THz": 180.0, "log10_of_the_rate_per_second": {"r²SCAN": 4.5, "HSE06": 3.0, "DD-PBE0": 2.2, "HISS": -0.4, "HSE06, relaxed": 3.0}, "range_in_decades": 5.0}}, "notes": ["Much of the cell rearranges on the way, so its barrier and prefactor may depend strongly on the cell's size."]}], "barriers_of_the_other_hops_that_were_found,_in_r²SCAN_at_the_lower_cutoff_eV": [1.51, 1.54, 1.69, 1.78, 1.88], "notes": ["r²SCAN's search also met a minimum 0.12 eV under the start, with the defect 6.3 Å away and 16 of the atoms moved by over 0.5 Å. That may be a gain of the film's own."]}, {"charge": "0", "start": {"it_is": "a peroxide ion", "bonds": ["O–O at 1.469 Å"], "its_anions": [{"atom": "O", "its_metals_(and_how_many_O_each_has)": "Ga at 1.90 Å (5 O), Ga at 2.05 Å (5 O)", "Bader_charge_e": -0.71}, {"atom": "O", "its_metals_(and_how_many_O_each_has)": "Ga at 1.97 Å (5 O), Ga at 2.01 Å (5 O)", "Bader_charge_e": -0.7}]}, "other_charges'_lowest_forms,_with_electrons_at_the_conduction_edge": {"−1": {"away_Å": 7.1, "over_this_start,_with_that_move_but_no_barrier_eV": {"r²SCAN": -0.97, "HSE06": -0.89, "DD-PBE0": -1.31, "HISS": -1.27, "HSE06, relaxed": -0.96}}, "−2": {"away_Å": 7.1, "over_this_start,_with_that_move_but_no_barrier_eV": {"r²SCAN": -2.31, "HSE06": -2.72, "DD-PBE0": -3.63, "HISS": -3.72, "HSE06, relaxed": -2.79}}}, "search": "36 relaxations at neighbouring places, 30 NEBs and 39 saddles, some of which may be the same", "hops": [{"hop": "the O–O bond passes to another pair of O", "saddles_on_the_way": 1, "film's_change": {"furthest_move": "O by 1.29 Å", "move_over_0.5_Å": "1 O, 1 Ga and 1 In", "bonds_broken": "1 In–O and 1 Ga–O", "bonds_made": "1 In–O and 1 Ga–O"}, "saddle": {"its_unstable_mode_moves_most": "O", "bonds": ["O–O at 1.841 Å"], "its_anions": [{"atom": "O", "its_metals_(and_how_many_O_each_has)": "Ga at 1.94 Å (6 O), In at 2.18 Å (6 O), In at 2.36 Å (6 O)", "Bader_charge_e": -0.99}, {"atom": "O", "its_metals_(and_how_many_O_each_has)": "Ga at 1.86 Å (4 O), Ga at 2.07 Å (6 O)", "Bader_charge_e": -0.67}], "moving_O's_metals": "Ga at 1.86 Å (4 O), Ga at 2.07 Å (6 O)", "atoms_within_3.5_Å_of_the_moving_O_xyz": "O 0.00 0.00 0.00; O -0.57 0.54 -1.67; Ga -1.56 0.71 0.73; Ga 1.36 0.34 -1.53; O 0.70 -0.73 1.86; O 2.72 -0.09 -0.17; O -2.49 -0.83 1.05; O -1.00 1.73 2.14; O 1.70 -1.47 -1.92; Ga 2.49 -1.01 1.59; O -0.72 -2.93 0.91; O 2.15 2.10 -1.32; Ga -0.43 -2.07 2.57; O -2.59 2.11 -0.04; In -1.55 2.47 -1.86", "imaginary_wavenumber_cm⁻¹": 294}, "end": {"it_is": "a peroxide ion", "bonds": ["O–O at 1.501 Å"], "its_anions": [{"atom": "O", "its_metals_(and_how_many_O_each_has)": "Ga at 2.12 Å (6 O), In at 2.18 Å (6 O), In at 2.35 Å (6 O)", "Bader_charge_e": -0.75}, {"atom": "O", "its_metals_(and_how_many_O_each_has)": "Ga at 1.87 Å (4 O), Ga at 2.00 Å (6 O)", "Bader_charge_e": -0.7}]}, "end_over_the_start_eV": {"r²SCAN": 0.77, "HSE06": 0.77, "DD-PBE0": 0.77, "HISS": 0.76}, "barrier_eV": {"r²SCAN": 1.17, "HSE06": 1.57, "DD-PBE0": 1.65, "HISS": 1.89, "HSE06, relaxed": 1.56}, "barrier's_range_across_methods": {"eV": 0.72, "percent_of_their_mean": 46}, "zero-point_change_eV": -0.04, "rates": {"100 °C": {"prefactor_THz": 46.0, "log10_of_the_rate_per_second": {"r²SCAN": -2.1, "HSE06": -7.5, "DD-PBE0": -8.7, "HISS": -11.9, "HSE06, relaxed": -7.4}, "range_in_decades": 9.8}, "250 °C": {"prefactor_THz": 38.0, "log10_of_the_rate_per_second": {"r²SCAN": 2.3, "HSE06": -1.5, "DD-PBE0": -2.3, "HISS": -4.6, "HSE06, relaxed": -1.5}, "range_in_decades": 7.0}, "400 °C": {"prefactor_THz": 35.0, "log10_of_the_rate_per_second": {"r²SCAN": 4.8, "HSE06": 1.8, "DD-PBE0": 1.2, "HISS": -0.6, "HSE06, relaxed": 1.9}, "range_in_decades": 5.4}}, "notes": ["At the end, relaxing in HSE06 led to another structure, with a move of 0.8 Å, so that has no value."]}], "barriers_of_the_other_hops_that_were_found,_in_r²SCAN_at_the_lower_cutoff_eV": [1.25, 1.38, 1.45, 1.73, 1.99, 2.1], "notes": ["r²SCAN's search also met a minimum 0.30 eV under the start, with the defect 3.5 Å away and 14 of the atoms moved by over 0.5 Å. That may be a gain of the film's own.", "In r²SCAN, HSE06, DD-PBE0, HISS and relaxed HSE06, another charge's lowest form lies under the top of every hop that was found, so it may sooner change its charge in a film that has free electrons. Doing so in place may take more."]}], "note_on_the_runs": "A run of rough relaxations has up to four, with the time of all and the steps of the longest.", "run_times": ["rough r²SCAN relaxations of a search, in our DFT code, 21 runs (181 atoms): 330 to 2,971 s each on 4 vCPUs (AMD EPYC, Intel Xeon).", "rough r²SCAN bands, with their saddles and descents, in our DFT code, 58 runs (181 atoms): 248 to 11,286 s each on 4 vCPUs (AMD EPYC, AMD EPYC 9755, Intel Xeon).", "r²SCAN saddle search and single point, in our DFT code, 3 runs (181 atoms): 295 to 351 s each on 8 vCPUs (AMD EPYC).", "single points in HSE06, DD-PBE0, HISS, with the search for lower states, in our DFT code, 6 runs (181 atoms): 39 to 43 s each on one H100.", "HSE06 saddle search and single point, in our DFT code, 3 runs (181 atoms): 29 to 33 s each on one H100.", "r²SCAN relaxation and single point, in our DFT code, 3 runs (181 atoms): 240 to 291 s each on 8 vCPUs (AMD EPYC, AMD EPYC 9755).", "HSE06 relaxation and single point, in our DFT code, 3 runs (181 atoms): 26 to 48 s each on one H100.", "the whole cell's rough r²SCAN force constants, by finite differences, in our DFT code, 5 runs (181 atoms): 188 to 201 s each on one H100."]}